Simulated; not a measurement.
{"property": "local vibrational modes of a defect", "host": "monoclinic HfO₂", "formula": "HfO2", "defect": "In on a site of Hf paired with N on a site of O", "symbol": "In_Hf–N_O", "charge": "+3", "space_group_of_the_host": "P2_1/c", "series": ["Local modes of N on a site of O paired with another defect, in monoclinic HfO₂", "Local modes of In_Hf–N_O in monoclinic HfO₂, by charge", "Local modes of In_Hf–N_O(+3) across hosts"], "method": "Every value is calculated by DFT, and not measured, in the plane-wave PAW program VASP 6.6.1, and is in the meta-GGA r²SCAN unless it's under another method's name. The cell has 96 sites, on the lattice of r²SCAN in our DFT code, with one mean-value k-point, a cutoff of 500 eV and the PAW files Hf_sv_GW, In_d, N_GW_new and O_GW_new. Its charge has a uniform background, and its forces no correction for that. Each run began with a rough one in PBEsol, from neutral atoms, whose mismatch in charge can set off a BRMIX warning there. The form and spin that it starts from were the lowest at this charge in HSE06, in a search of many sites, shapes and spins in our DFT code, on an earlier build, in which this charge is stable for some Fermi levels. That leaves out states whose carrier spreads into the host's bands. Such a search misses a lower form in about 4% of cases. r²SCAN relaxed that start, and moved the light atom (N#1) by ±0.02 Å along three axes. The other force constants began as the perfect supercell's in r²SCAN, with guessed springs for new bonds. Those that a local mode needs were then calculated, by further moves along it, until at least 95% of it lay along calculated moves. That analysis is by our own code. To compare methods, the screened hybrid HSE06 and the GGAs PBEsol and RPBE were each set to relax the defect in that cell, and to move it there along the highest of those modes, up to three (only the highest of a degenerate set), allowing for a small change in their shape. All keep that one lattice. Each method's own would change its values. There is no dispersion term, spin–orbit coupling, temperature or zero-point expansion of the lattice.", "lab_check": "For modes of heavier atoms, r²SCAN passed a check against 45 measured lines in semiconductors, with none in an oxide. It found no mode for one. Its harmonic values of the rest were 2.0% off on average and 9% at worst, and its changes between defects in one host were 8% off, with the right sign in 269 of the 270 that were over 3%. HSE06 was about 2% off, and PBEsol and RPBE 3 to 4% too low. Over both H and heavier atoms, 45 isotope shifts were 4.6% off. Most of the measured lines were read in abstracts, reviews and tables, and no mode in a gap of the host's bands was among them.", "known_error": "In 95 defects in oxides, nitrides and other crystals with wide gaps, a cell of about twice this size changed local modes by 0.5% on average and 2.6% at most, but for one that relaxed otherwise. A 2×2×2 k-mesh changed those of about 120 defects by 0.2% on average and 3% at most. Harder PAW files at 950 eV changed 115 defects' modes by 0.5% on average and 7% at most. Moving every atom changed three defects' by at most 0.2%. A mode near a band's edge can count as local in one cell and not in another, and one can be missed if it's weakly localised, above all in a gap, or if it lies mostly on a displaced neighbour. Under 1,000 cm⁻¹ HSE06's values, which come from its forces, are now and then rough. ", "definitions": "A local mode here lies outside the perfect crystal's phonon bands (over 1% above their top, or in a gap and 2.5% clear of them), and has at least 30% of its kinetic energy on the light atoms and their neighbours. The defect's other atoms may have modes of their own, which are given apart, and only where they were calculated and lie over 2% above the bands. The point group is that of the atoms within about 3 Å of the defect, to 0.05 Å. Modes that it makes degenerate are given as one, at their mean, since the cell's shape and its k-points can split them, and can lower the point group too. Wavenumbers are harmonic unless they're called anharmonic, and are for each element's commonest isotope. Whether a mode shows in infrared absorption or Raman scattering isn't calculated. A light atom's force constants and own wavenumbers are with every other atom held, along its three principal axes, and aren't lines of a spectrum. Its quartiles are those of the wavenumbers among which its kinetic energy along that axis is shared once all atoms move. Inside the host's bands these are rough, since they rest mostly on the perfect crystal's force constants, and are no sharp lines. A small v is a vacancy.", "structure_in_r²SCAN": {"shape": "One In lies on a 7-fold site of Hf, with 6 O at 2.07 to 2.27 Å. One N lies between the sites, with 2 O at 1.35 to 1.38 Å and 2 Hf at 2.45 to 2.56 Å. A 3-fold site of O is empty, 2.30 Å from the In and 2.14 Å from the N. Those two atoms are 2.92 Å apart.", "point_group": "C1", "atoms_Å": {"N#1": "0.000 0.000 0.000", "O#2": "0.214 -0.768 -1.091", "O#3": "0.541 1.242 -0.278", "Hf#4": "-1.467 -0.101 1.958", "Hf#5": "2.251 0.146 -1.221", "In#6": "-1.013 -2.627 -0.780"}, "largest_force_left_eV/Å": 0.009}, "electrons_in_r²SCAN": {"net_spin_μB": 1, "moments_in_the_atoms'_spheres_μB": {"N#1": 0.53, "O#2": 0.14, "O#3": 0.09}, "least_gap_within_one_spin_at_the_k_point_eV": 2.62, "energies_of_other_net_spins_above_it_unrelaxed_eV": {"3 μB": 4.36}}, "top_of_the_host's_phonon_bands_in_r²SCAN": "820 cm⁻¹, from the force constants of a perfect cell of 144 sites. Those lack the long-range field of the longest longitudinal optical waves, which may lie higher, or in a gap. Without that field a gap among the optical bands can also close, and a mode in it then isn't listed.", "local_modes": [{"r²SCAN_wavenumber_cm⁻¹": 1113, "degeneracy": 1, "lies": "36% above the host's phonon bands", "shares_of_its_kinetic_energy": {"N#1": 0.61, "O#2": 0.28, "O#3": 0.11}, "moves_for_a_longest_of_1": {"N#1": "-0.43 -0.04 0.90", "O#2": "0.14 -0.26 -0.56", "O#3": "0.17 0.31 -0.18"}, "changes_of_bonds_with_those_moves": {"N#1–O#2": 1.4, "N#1–O#3": 0.76, "N#1–Hf#4": -0.99, "N#1–Hf#5": 0.81}, "isotopes_in_r²SCAN": [{"change": "¹⁵N in place of ¹⁴N at N#1", "wavenumber_cm⁻¹": 1091, "shift_cm⁻¹": -22.5}, {"change": "¹⁸O in place of ¹⁶O at O#2", "wavenumber_cm⁻¹": 1096, "shift_cm⁻¹": -17.0}], "by_method_cm⁻¹": {"r²SCAN": 1113, "HSE06": 1192, "PBEsol": 1100, "RPBE": 1086}, "methods'_range_as_%_of_their_mean": 9.5}, {"r²SCAN_wavenumber_cm⁻¹": 912, "degeneracy": 1, "lies": "11% above the host's phonon bands", "motion": "N#1 moves to and fro between O#2 and O#3, lengthening one distance as it shortens the other: an asymmetric stretch.", "shares_of_its_kinetic_energy": {"N#1": 0.61, "O#3": 0.22, "O#2": 0.11}, "moves_for_a_longest_of_1": {"N#1": "-0.27 -0.95 -0.15", "O#2": "0.02 0.31 0.26", "O#3": "0.19 0.51 -0.14"}, "changes_of_bonds_with_those_moves": {"N#1–O#2": -1.0, "N#1–O#3": 1.49, "N#1–Hf#5": 0.22}, "isotopes_in_r²SCAN": [{"change": "¹⁵N in place of ¹⁴N at N#1", "wavenumber_cm⁻¹": 893, "shift_cm⁻¹": -18.4}], "by_method_cm⁻¹": {"r²SCAN": 912, "HSE06": 1017, "PBEsol": 923, "RPBE": 890}, "methods'_range_as_%_of_their_mean": 13.6}], "light_atoms_in_r²SCAN": [{"atom": "N#1", "neighbours_Å": {"O#2": 1.351, "O#3": 1.383, "Hf#4": 2.449, "Hf#5": 2.565}, "principal_axes": [{"axis": "-0.45 -0.07 0.89", "force_constant_eV/Å²": 42.3, "own_wavenumber_cm⁻¹": 907, "quartiles_cm⁻¹": [340, 1110, 1110]}, {"axis": "0.26 0.94 0.21", "force_constant_eV/Å²": 28.5, "own_wavenumber_cm⁻¹": 744, "quartiles_cm⁻¹": [280, 910, 910]}, {"axis": "0.85 -0.32 0.41", "force_constant_eV/Å²": 5.14, "own_wavenumber_cm⁻¹": 316, "quartiles_cm⁻¹": [270, 290, 350]}]}], "bonds_by_method_Å": {"mean from N#1 to O#2 and O#3": {"r²SCAN": 1.367, "HSE06": 1.347, "PBEsol": 1.364, "RPBE": 1.376}}, "host_crystal": {"primitive_cell_Å": ["5.1136 0.0000 -0.0068", "0.0000 5.1816 0.0000", "-0.8647 0.0000 5.2237"], "supercell_matrices": {"96 sites": [[0, 0, -2], [2, 0, 1], [-1, -2, 0]]}}, "run_times": ["r²SCAN relaxation, force constants and local modes, in VASP, in the small cell (96 atoms): 2,453 s on 32 vCPUs (AMD EPYC).", "HSE06 relaxation and displacements, in VASP, in the small cell (96 atoms): 10,185 s on 32 vCPUs (Intel Xeon).", "PBEsol relaxation and displacements, in VASP, in the small cell (96 atoms): 861 s on 32 vCPUs (AMD EPYC).", "RPBE relaxation and displacements, in VASP, in the small cell (96 atoms): 1,296 s on 32 vCPUs (AMD EPYC).", "r²SCAN single point at another spin, in VASP, in the small cell (96 atoms): 287 s on 32 vCPUs (Intel Xeon)."]}